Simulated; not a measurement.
{"formula": "Ta2P5", "space_group": "Pnma", "property": "orbital make-up of the electronic states", "method": {"name": "r²SCAN, with Löwdin's projections of the states", "program": "our DFT code", "known_error": "In our tests on 61 crystals, our DFT code and VASP agreed within 0.05 eV on a centre and 1 point on a share nine times in ten, but another choice of orbitals often changes a share by 10 to 60% of itself, and typically moves a centre by 0.1 eV, or by 0.3 for an early metal's d and 0.7 for a metal's p."}, "notes": ["Our DFT code projects the states on free atoms' orbitals, made orthogonal by Löwdin's method, and our own script averages over energy, so counts and shares are approximate.", "A shell's centre is the mean energy of the middle 80% of its filled states, over all its element's atoms, and its marks are the means around their 10% and 90% points. Its count includes its share of the bonds, so a formally empty shell has one too.", "Energies are from the Fermi level, and states are counted down to −17 eV. A shell may have gaps between its marks, so its centre is a mean and needn't be a level. Weight in a distant band can pull a mark far out, and the centre too.", "Densities of states are of both spins, and are converged to about 5%, except beside narrow peaks and in dips. Those at the Fermi level are averaged over about 0.1 eV, so beside a steep edge they take in its tail.", "The rest of the states lies in shells that aren't named, such as most elements' outer s, or in no orbital, as between the atoms. Most metals' empty p shells aren't projected on, so their neighbours' counts and shares take in part of that weight.", "These states are calculated without spin–orbit coupling, which would split Ta 5d."], "structure": {"cell": {"a": 16.604, "b": 3.401, "c": 7.89}, "sites": [["Ta", "4c", 0.0947, 0.25, 0.1629], ["Ta", "4c", 0.2727, 0.25, 0.1711], ["P", "4c", 0.0224, 0.25, 0.8763], ["P", "4c", 0.04, 0.25, 0.4607], ["P", "4c", 0.1164, 0.25, 0.681], ["P", "4c", 0.315, 0.25, 0.4944], ["P", "4c", 0.3156, 0.25, 0.8456]], "relaxed_in": "r²SCAN", "starting_structure": "a guess, made by putting other elements into another crystal's structure, and relaxing or resizing it with learned potentials"}, "values": {"filled_shells": {"Ta 5d": {"electrons_per_atom": 4.1, "centre_eV": -3.86, "lower_mark_eV": -9.4, "upper_mark_eV": -1.5}, "P 3p": {"electrons_per_atom": 3.5, "centre_eV": -4.82, "lower_mark_eV": -9.7, "upper_mark_eV": -2.0}}, "states_at_the_fermi_level_per_eV_per_atom": 0.43, "mean_states_per_eV_per_atom_in_ranges_from_the_fermi_level": {"−1.5 to 0 eV": 0.15, "−0.3 to 0 eV": 0.3, "0 to 0.3 eV": 0.42, "0 to 1.5 eV": 0.45}, "shares_at_the_fermi_level_percent": {"Ta 5d": 48, "P 3p": 37, "the rest": 15}, "states_at_the_fermi_level_per_eV_per_atom_of_its_element": {"Ta 5d": 0.74, "P 3p": 0.22}}, "ground_state": {"method": "r²SCAN", "program": "our DFT code", "energy_above_hull_meV_per_atom": 45, "magnetic_order": "none"}, "notes_on_the_results": {"notes": ["Within 1.5 eV of the Fermi level the density of states, per eV and atom and averaged over about 0.1 eV, is highest (0.51) at +0.50 eV. Within 1.5 eV of the Fermi level it is lowest (0.060) at −0.85 eV."]}, "run_times": {"this_property": ["Our DFT code, r²SCAN single point with density of states (28 atoms, 150 k-points, 684-point k-mesh for the density of states): 1.8 min on 16 vCPUs (Intel Xeon)."]}}